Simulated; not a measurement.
{"reaction": "MoO2Cl2 + NH3 → MoO(NH2)(OH)Cl2", "what": "Addition in the gas: the H–NH2 bond of NH3 adds across Mo=O, with NH2 going to Mo.", "about": "One reaction of two uncharged molecules in the gas. The first is a precursor for atomic layer or chemical vapour deposition, a fragment of one or the product of its earlier exchanges, and the other a co-reactant, etchant, by-product or radical that it may meet. Such reactions run where doses overlap, and are only analogues of those on a surface. The reaction was listed by rule, so the same pair may react faster in another way, and its molecules may never have been made. Each is taken as a monomer, though some, such as BH3 and many of Al's, dimerise. Formulas show which atoms are joined, and no multiple bonds.", "method": {"program": "PySCF 2.15.1, in Gaussian basis sets with density fitting. Elements beyond Kr have scalar-relativistic core potentials, and lighter ones no relativity.", "search": "The learned potential OrbMol-v2 searched each molecule's shapes, conformers and spins. It sought the path from random guesses with the bonds half made, and by drawing the free molecules together, and followed each saddle down on both sides. Isomers of one complex are taken to interconvert freely.", "structures": "The lowest few forms of each molecule and the lowest path's saddles were relaxed in ωB97X-D3(BJ), in def2-TZVP with def2-SVP on C and H. So were that path's intermediates, and the reactants' complex and the deepest one where the potential binds them by over 34 kJ/mol, in one whole spin. That functional also gave the harmonic vibrations (by finite differences), the dipoles, the Mayer bond orders and the Hirshfeld charges, whose free atoms are spherical, spin-restricted Hartree–Fock ones.", "energies": "Single points on those structures in def2-TZVPD, with no counterpoise correction. ωB97M-V is the main method, and each molecule has the spin that is lowest in it. Open shells are unrestricted, and so is a singlet saddle, pair's complex or molecule with a partly filled d shell, where ωB97X-D3(BJ) finds that lower. Those states were tested for stability only in that functional, from which the others start. The d⁰ molecules of Cr, Ru and Os were tested too, unless a doubt says otherwise, but are taken as open shells only where all four functionals prefer that by 8 kJ/mol or more, since exact exchange favours it. Other singlet molecules are restricted and untested. r²SCAN has no exact exchange, and usually puts barriers too low. Spin–orbit coupling is left out, but for the levels of free O, OH and halogen atoms, which are from separate first-order PBE0 runs in our DFT code.", "CCSD(T)": "On restricted Hartree–Fock orbitals with a frozen core, in def2-TZVPP, plus MP2's change on going to def2-QZVPP. It isn't extrapolated to a complete basis. Transition metals' outer s and p shells, and the d shells of Ga to Br and In to I, are correlated in these valence bases with no counterpoise correction, which overbinds their saddles and complexes (by up to 26 kJ/mol, or 39%, in a few tests in MP2).", "thermal_terms": "Ideal gases at 1 bar, of rigid rotors with unscaled harmonic vibrations, each in one conformer. The entropy of modes under about 100 cm⁻¹ is damped by Grimme's formula. All the methods share these terms.", "rates": "Transition-state theory from the free reactants over each saddle, with Eckart's tunnelling. That is in series with their meeting, as hard spheres 5 Å across, and with the products' parting, by detailed balance with such a meeting (or for a single product, with its falling apart at kT/h). They're forward rates, in the limit of high pressure, with any complex in a steady state. An error of 10 kJ/mol changes one eightfold at 300 °C. The shared entropies' error can be tenfold too, and isn't in the spread."}, "known_errors": ["Against measurements on small molecules, ωB97M-V missed three of our five marks. Its reaction enthalpies are off by 7 kJ/mol on average (8%) in 27 cases with no transition metal, which passed, and by 20 (24%) in 14 with one, which missed. Its 16 rates of abstraction are off threefold on average, which passed. Its 12 other rates are off twentyfold, and their changes between like cases by 106%, which missed. The worst are its only two of transition metals: Ti(NMe2)4 with NH3 is ten million times too slow, for no known reason, and Fe(CO)4 with H2, which changes spin, 20,000 times too fast. Its 20 activation energies are off by 7 kJ/mol (42%), which missed. In that order CCSD(T), which lacks that Ti case, is off by 6%, 16%, elevenfold, eightfold and 21%. Four more cases have no calculated rate. Nearly all the rates are of silanes and germanes, and none is of Mo, W, Ru, Rh or Ir, nor of an exchange between centres, a silylation, an addition to an oxo or a transfer of O.", "In 47 random cases with a rate, most of them small, a separate search from other random starts gave one over ten times higher in 1 (2%), by 300,000 times, and over ten times lower in 2.", "DFT refines only the potential's lowest saddle for a stage, unless that fails. "], "molecules": {"MoO2Cl2": {"spin": "singlet", "charges_e": ["Mo +0.89"], "dipole_D": 1.02, "symmetry_number": 2}, "NH3": {"spin": "singlet", "reacting_bonds": ["H–N 1.01 Å, order 1.00"], "dipole_D": 1.7, "symmetry_number": 3}, "MoO(NH2)(OH)Cl2": {"spin": "singlet", "reacting_bonds": ["Mo–N 1.91 Å, order 1.28", "H–O 0.97 Å, order 0.94"], "charges_e": ["Mo +0.89"], "dipole_D": 2.38, "symmetry_number": 1}}, "the_parted_bond_in_the_product": "H–N 4.12 Å, order 0.00", "reaction_enthalpy_at_298_K_kJ_mol": {"ωB97M-V": 26.6, "PW6B95-D3(BJ)": 25.8, "PBE0-D3(BJ)": 21.1, "r²SCAN-D4": 18.9, "CCSD(T)": 36.1, "range": "17.2 kJ/mol, 67% of their mean size", "signs": "agree"}, "of_which_zero_point_kJ_mol": 6.5, "reaction_entropy_at_298_K_J_mol_K": -142.2, "ωB97M-V_reaction_free_energy_at_1_bar_kJ_mol": {"100 °C": 79.8, "200 °C": 94.0, "300 °C": 107.8, "400 °C": 121.4}, "paths": [{"whole_spin": "singlet", "tries": 192, "path": "The lowest found. A lower one may exist.", "stages": [{"saddle_between": "the reactants' complex and the product, by descents in DFT", "imaginary_mode_cm-1": "1196i", "enthalpy_over_the_free_reactants_at_298_K_kJ_mol": {"ωB97M-V": 98.2, "PW6B95-D3(BJ)": 96.7, "PBE0-D3(BJ)": 85.9, "r²SCAN-D4": 81.1, "CCSD(T)": 104.6, "range": "23.5 kJ/mol, 25% of their mean size", "signs": "agree"}, "of_which_zero_point_kJ_mol": -1.2, "entropy_at_298_K_J_mol_K": -150.9, "parting": ["H–N 1.42 Å, order 0.30"], "forming": ["Mo–N 2.15 Å, order 0.81", "H–O 1.12 Å, order 0.61"], "charge_on_the_first_reactants_atoms_e": -0.06, "structure_Å": "Mo 0.00 0.00 0.00; Cl -0.77 2.12 0.14; Cl -1.92 -0.76 -1.00; O 1.74 0.37 -0.29; O -0.06 -0.72 1.48; N 0.82 -1.32 -1.48; H 0.20 -1.57 -2.25; H 1.14 -2.19 -1.05; H 1.77 -0.31 -1.18"}], "lowest_complexes_found": [{"what": "the reactants' complex", "enthalpy_over_the_free_reactants_at_298_K_kJ_mol": {"ωB97M-V": -68.2, "PW6B95-D3(BJ)": -63.9, "PBE0-D3(BJ)": -68.2, "r²SCAN-D4": -67.9, "range": "4.3 kJ/mol, 6% of their mean size", "signs": "agree"}, "entropy_at_298_K_J_mol_K": -143.4, "parting": ["H–N 1.02 Å, order 0.96"], "forming": ["Mo–N 2.29 Å, order 0.44", "H–O 2.81 Å, order 0.00"], "charge_on_the_first_reactants_atoms_e": -0.27}]}], "rates": {"°C": [100, 200, 300, 400], "log10_rate_constant_cm3_per_molecule_and_s": {"ωB97M-V": [-27.6, -24.7, -22.8, -21.3], "PW6B95-D3(BJ)": [-27.4, -24.5, -22.6, -21.2], "PBE0-D3(BJ)": [-25.9, -23.4, -21.6, -20.4], "r²SCAN-D4": [-25.2, -22.8, -21.2, -20.0], "CCSD(T)": [-28.5, -25.4, -23.3, -21.8], "range": [3.3, 2.6, 2.1, 1.8]}, "ωB97M-V_log10_chance_per_collision": [-18.4, -15.5, -13.6, -12.2], "ωB97M-V_limited_at_300_°C_by": "a saddle", "ωB97M-V_tunnelling_factor_at_the_highest_saddle": [2.9, 1.9, 1.5, 1.3]}, "doubts": ["A single product has to lose its energy in collisions, so at a reactor's low pressure the rate can be far lower, or the product may fall apart in another way."], "run_times": ["search over shapes, conformers and spins, with the learned potential OrbMol-v2, 3 runs (4 to 9 atoms): 12 to 63 s each on 4 vCPUs (AMD EPYC).", "ωB97X-D3(BJ) relaxations and vibrations, and single points in four functionals, in PySCF, 2 runs (5 to 9 atoms): 182 to 769 s each on 8 vCPUs (AMD EPYC, Intel Xeon).", "ωB97X-D3(BJ) relaxations and vibrations, and single points in four functionals, in PySCF (4 atoms): 16 s on 4 vCPUs (AMD EPYC).", "search for a reaction's path, with the learned potential OrbMol-v2, 2 runs (9 atoms): 172 to 416 s each on 16 vCPUs (AMD EPYC).", "ωB97X-D3(BJ) saddle search and vibrations, and single points in four functionals, in PySCF (9 atoms): 1,000 s on 8 vCPUs (AMD EPYC).", "ωB97X-D3(BJ) relaxation of a complex, its vibrations, and single points in four functionals, in PySCF (9 atoms): 478 s on 8 vCPUs (AMD EPYC).", "CCSD(T) in a triple-zeta basis, and MP2 in that and a quadruple-zeta one, in PySCF, 2 runs (9 atoms): 913 to 1,118 s each on 16 vCPUs (AMD EPYC).", "CCSD(T) in a triple-zeta basis, and MP2 in that and a quadruple-zeta one, in PySCF (5 atoms): 304 s on 8 vCPUs (AMD EPYC).", "CCSD(T) in a triple-zeta basis, and MP2 in that and a quadruple-zeta one, in PySCF (4 atoms): 8 s on 4 vCPUs (AMD EPYC)."]}